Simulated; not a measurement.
{"series": "Thermal ALD on IrSi(011) from IrH(PF3)4", "what_changes": "the co-reactant", "about": "These values are gathered from the members' own records, and the series may have further members that aren't given here. A pair of members is compared in the methods that have both. The methods disagree on it if two put it in opposite orders, each by more than any stated margin, and it's otherwise too close to tell if one is within that margin. Signs are counted likewise. A percentage is null where the mean size is within the margin. Agreement between methods doesn't show that they're right.", "quantities": [{"quantity": "the lowest temperature at which the film grows, limited or not, in K", "methods_and_checks": ["Our own mean-field simulations of thermal ALD on one face of the film, every 25 °C from 50 to 650 °C, with rate constants from plane-wave DFT: rev-vdW-DF2's structures and vibrations, and each functional's single points. Doses are 10 Pa of the precursor for 2 s and 100 Pa of each co-reactant for 10 s. optB88-vdW is close kin to rev-vdW-DF2, and RPBE has no dispersion, which can give a molecule a false barrier to landing. The model has only the film's own surface and buries free carbon only where a quantity says so, so it can miss the decomposition that ends a real window. It assumes that by-products never return, so that an uphill cycle can run, that a dose of Si or B limits itself, and that just one layer of a compound film can react in a cycle, and mixes freely. It also assumes that H and a co-reactant's own species don't crowd the precursor's, though in DFT's layers they do. Many windows rest on that, so a note gives rev-vdW-DF2's value with shared crowding where it differs. Each cycle has its own list of steps, whose choice can change a carbon-bearing precursor's growth hundreds of times, and decide whether there is any. A full layer can jam, since a step's products need their whole size in it, which can give a false lack of growth. Growth can be very sensitive to those sizes: making one residue 7% smaller cut one cycle's a hundredfold, and giving fragments that differ only in H their own sizes, in place of one, moved some onsets by over 200 K, in several functionals alike. Growth counts as the film's where it's near its composition, the precursor doesn't go on depositing with its residues, and no one foreign solid stays favoured, with over one atom a nm² of its foreign elements on the face, through all the doses (in unlimited growth, the precursor's) of the last cycle, or of most of the last ones where they swing. One usually is after some dose, so a real film may be impure. Growth doesn't count as self-limited where a longer dose of the precursor, or of a co-reactant with Al or Zn, was found to raise the deposit steeply, to several layers. All four functionals put every checked deposition from a halide, a carbonyl or RuO4 too far uphill, by about half of its enthalpy's mean size, so a lack of growth, or etching, may be false even where they agree. This model missed our pass mark against published processes (70% of each outcome right, and temperatures within 50 K, better than guessing their median and 75% in order). So did an earlier version, whose cases guided its changes. It ran at its own doses, on flat faces, and is fitted to no case, but wasn't built blind to any. Growth counted, self-limited or not, at any temperature that the paper tried, unless one foreign solid stayed favoured. The figures are rev-vdW-DF2's. Its new cases are too few for a pass. Of 6 processes that grew the metal, it grew it in 3, but all of those are just old cases with one more dose. In 6 that grew an oxide or a nitride, it grew no metal, but nothing else either. For 7 precursors, its temperatures of decomposition were a mean 219 K from the published ones (42% of the absolute temperature; +162 K with its sign), or 120 K (23%; +40 K) if their carbon can become graphite, against 85 K for guessing their median. Many of the published ones are only upper bounds, and one is disputed. On the old cases, which are no test of the changes, it grew the metal in 19 of the 24 that did (RPBE in 4, and rev-vdW-DF2 in 2 if every adsorbate crowds every other), and wrongly in 3 of the 11 that didn't. It was off by 78 K (16%; +58 K) in 18 lowest reported temperatures of growth, against 47 K for guessing, and by 267 K (50%; +255 K) in 8 of decomposition, or 126 K (24%; +37 K) with graphite, against 86 K. Temperatures outside 50 to 650 °C count as those ends, and without graphite 9 of the 15 precursors didn't decompose below 650 °C. Most of the processes that grew the metal burn the ligands of Ru, Rh or Ir, and none confirms the model's growth from a chloride, or of a silicide or an aluminide. The model also missed our pass mark on published processes for Co, Cu, Ni, Pt, W and four nitrides, with no silicide or aluminide among them. They were listed beforehand, but the model was then changed after runs on closely related cycles, and a few weren't calculated. In rev-vdW-DF2 it grew the metal in 13 of 15 that did (7 if every adsorbate crowds every other, and 4 in RPBE), though two of those were only a Cu precursor's own decomposition. The count stayed at 13 until more of nitrogen's steps were added, which made it 14, but that came after these results had been seen, so the gain is no test. It grew the metal in just 2 of 12 more that had been set aside as poorer tests. It grew a conducting nitride in 2 of 10 that did, and only from 450 °C. Of 28 that gave an oxide, another nitride or nothing, it wrongly grew the conductor in 11 (4 with that crowding), and nothing in 14. With O₂ or O₃ as the only co-reactant, all 12 processes of Co, Cu, Ni and W really gave oxides, but it gave the metal in 7. It was off by a mean 122 K (23% of the absolute temperature; +89 K with its sign) in 11 lowest reported temperatures of growth, most of all on the nitrides, against 79 K for guessing their median. In 11 temperatures of decomposition, many only bounds and none on Cu or Ni, it was off by 264 K (51%; +264 K), or 135 K (26%; +84 K) with graphite, against 66 K. Those figures count as 650 °C the 2 that didn't grow below that, and the 7 that didn't decompose (1 with graphite)."], "members": [{"member": "Si2Cl6 and then H2", "note": "None up to 923 K in RPBE. With shared crowding, none. At 625 °C in r²SCAN+rVV10 the deposit's ratio of Si to Ir is over an eighth off 1, so some or all of it is another silicide or the metal, though it counts as IrSi. Any metal from the precursor by itself grows at this compound face's rates, though it would soon cover the face, so such growth may be false. Near or below the simulated amounts of P*, DFT's layers rebuild the face or react, so their saturation is unsure, and a real face may go on reacting.", "rev-vdW-DF2": 873.0, "r²SCAN+rVV10": 898.0, "optB88-vdW": 748.0}, {"member": "Si2H6", "note": "None up to 923 K in rev-vdW-DF2, r²SCAN+rVV10, optB88-vdW and RPBE. Any metal from the precursor by itself grows at this compound face's rates, though it would soon cover the face, so such growth may be false. Near or below the simulated amounts of P*, DFT's layers rebuild the face or react, so their saturation is unsure, and a real face may go on reacting."}, {"member": "Si3H8", "note": "None up to 923 K in rev-vdW-DF2, r²SCAN+rVV10, optB88-vdW and RPBE. Any metal from the precursor by itself grows at this compound face's rates, though it would soon cover the face, so such growth may be false. Near or below the simulated amounts of P*, DFT's layers rebuild the face or react, so their saturation is unsure, and a real face may go on reacting."}, {"member": "SiCl4 and then H2", "note": "None up to 923 K in rev-vdW-DF2 and RPBE. The cycles already deposit from 873 K in rev-vdW-DF2 (solid IrP2) and 623 K in optB88-vdW (solid IrP2), and only the favouring of that solid keeps this from counting. How much of it would form wasn't calculated. At 625 °C in r²SCAN+rVV10 the deposit's ratio of Si to Ir is over an eighth off 1, so some or all of it is another silicide or the metal, though it counts as IrSi. Any metal from the precursor by itself grows at this compound face's rates, though it would soon cover the face, so such growth may be false. Growth counts as self-limited at 625 to 650 °C in rev-vdW-DF2, though it's unlimited at a lower temperature. Only thresholds tell the two apart, so it may still rise in step with the dose. Near or below the simulated amounts of P*, DFT's layers rebuild the face or react, so their saturation is unsure, and a real face may go on reacting.", "r²SCAN+rVV10": 898.0, "optB88-vdW": 748.0}, {"member": "SiH2Cl2", "note": "None up to 923 K in rev-vdW-DF2, r²SCAN+rVV10, optB88-vdW and RPBE. Any metal from the precursor by itself grows at this compound face's rates, though it would soon cover the face, so such growth may be false. Near or below the simulated amounts of P*, DFT's layers rebuild the face or react, so their saturation is unsure, and a real face may go on reacting."}, {"member": "SiH2I2", "note": "None up to 923 K in rev-vdW-DF2, r²SCAN+rVV10, optB88-vdW and RPBE. Any metal from the precursor by itself grows at this compound face's rates, though it would soon cover the face, so such growth may be false. Near or below the simulated amounts of P*, DFT's layers rebuild the face or react, so their saturation is unsure, and a real face may go on reacting."}, {"member": "SiH3CH3", "note": "None up to 923 K in rev-vdW-DF2, r²SCAN+rVV10, optB88-vdW and RPBE. Any metal from the precursor by itself grows at this compound face's rates, though it would soon cover the face, so such growth may be false. Near or below the simulated amounts of P*, DFT's layers rebuild the face or react, so their saturation is unsure, and a real face may go on reacting."}, {"member": "SiH3Cl", "note": "None up to 923 K in rev-vdW-DF2, r²SCAN+rVV10, optB88-vdW and RPBE. Any metal from the precursor by itself grows at this compound face's rates, though it would soon cover the face, so such growth may be false. Near or below the simulated amounts of P*, DFT's layers rebuild the face or react, so their saturation is unsure, and a real face may go on reacting."}, {"member": "SiH3N(CH3)2", "note": "None up to 923 K in rev-vdW-DF2, r²SCAN+rVV10, optB88-vdW and RPBE. Any metal from the precursor by itself grows at this compound face's rates, though it would soon cover the face, so such growth may be false. Near or below the simulated amounts of P*, DFT's layers rebuild the face or react, so their saturation is unsure, and a real face may go on reacting."}, {"member": "SiH4", "note": "None up to 923 K in rev-vdW-DF2, r²SCAN+rVV10, optB88-vdW and RPBE. Any metal from the precursor by itself grows at this compound face's rates, though it would soon cover the face, so such growth may be false. Near or below the simulated amounts of P*, DFT's layers rebuild the face or react, so their saturation is unsure, and a real face may go on reacting."}, {"member": "SiH4 and then H2", "note": "None up to 923 K in rev-vdW-DF2, r²SCAN+rVV10, optB88-vdW and RPBE. Any metal from the precursor by itself grows at this compound face's rates, though it would soon cover the face, so such growth may be false. Growth counts as self-limited at 625 to 650 °C in rev-vdW-DF2, though it's unlimited at a lower temperature. Only thresholds tell the two apart, so it may still rise in step with the dose. Near or below the simulated amounts of P*, DFT's layers rebuild the face or react, so their saturation is unsure, and a real face may go on reacting."}, {"member": "SiHCl3 and then H2", "note": "None up to 923 K in rev-vdW-DF2, optB88-vdW and RPBE. The cycles already deposit from 748 K in optB88-vdW (solid IrP2), and only the favouring of that solid keeps this from counting. How much of it would form wasn't calculated. Any metal from the precursor by itself grows at this compound face's rates, though it would soon cover the face, so such growth may be false. Near or below the simulated amounts of P*, DFT's layers rebuild the face or react, so their saturation is unsure, and a real face may go on reacting.", "r²SCAN+rVV10": 898.0}], "agreement": {"margin": 25.0, "all methods": {"on_each_member's_sign": {"agree": 2, "disagree": 0}, "on_each_pair's_order": {"agree": 0, "disagree": 0, "too_close_to_tell": 1}}, "optB88-vdW against r²SCAN+rVV10": {"on_each_member's_sign": {"agree": 2, "disagree": 0}, "on_each_pair's_order": {"agree": 0, "disagree": 0, "too_close_to_tell": 1}, "mean_difference": -150.0, "mean_absolute_difference_as_percent_of_the_mean_size": 16.7, "mean_absolute_difference_in_changes_between_members_as_percent_of_their_mean_size": null}}}, {"quantity": "the width of the film's window of self-limited growth up to 400 °C, in K (25 for each temperature in it)", "methods_and_checks": ["Our own mean-field simulations of thermal ALD on one face of the film, every 25 °C from 50 to 650 °C, with rate constants from plane-wave DFT: rev-vdW-DF2's structures and vibrations, and each functional's single points. Doses are 10 Pa of the precursor for 2 s and 100 Pa of each co-reactant for 10 s. optB88-vdW is close kin to rev-vdW-DF2, and RPBE has no dispersion, which can give a molecule a false barrier to landing. The model has only the film's own surface and buries free carbon only where a quantity says so, so it can miss the decomposition that ends a real window. It assumes that by-products never return, so that an uphill cycle can run, that a dose of Si or B limits itself, and that just one layer of a compound film can react in a cycle, and mixes freely. It also assumes that H and a co-reactant's own species don't crowd the precursor's, though in DFT's layers they do. Many windows rest on that, so a note gives rev-vdW-DF2's value with shared crowding where it differs. Each cycle has its own list of steps, whose choice can change a carbon-bearing precursor's growth hundreds of times, and decide whether there is any. A full layer can jam, since a step's products need their whole size in it, which can give a false lack of growth. Growth can be very sensitive to those sizes: making one residue 7% smaller cut one cycle's a hundredfold, and giving fragments that differ only in H their own sizes, in place of one, moved some onsets by over 200 K, in several functionals alike. Growth counts as the film's where it's near its composition, the precursor doesn't go on depositing with its residues, and no one foreign solid stays favoured, with over one atom a nm² of its foreign elements on the face, through all the doses (in unlimited growth, the precursor's) of the last cycle, or of most of the last ones where they swing. One usually is after some dose, so a real film may be impure. Growth doesn't count as self-limited where a longer dose of the precursor, or of a co-reactant with Al or Zn, was found to raise the deposit steeply, to several layers. All four functionals put every checked deposition from a halide, a carbonyl or RuO4 too far uphill, by about half of its enthalpy's mean size, so a lack of growth, or etching, may be false even where they agree. This model missed our pass mark against published processes (70% of each outcome right, and temperatures within 50 K, better than guessing their median and 75% in order). So did an earlier version, whose cases guided its changes. It ran at its own doses, on flat faces, and is fitted to no case, but wasn't built blind to any. Growth counted, self-limited or not, at any temperature that the paper tried, unless one foreign solid stayed favoured. The figures are rev-vdW-DF2's. Its new cases are too few for a pass. Of 6 processes that grew the metal, it grew it in 3, but all of those are just old cases with one more dose. In 6 that grew an oxide or a nitride, it grew no metal, but nothing else either. For 7 precursors, its temperatures of decomposition were a mean 219 K from the published ones (42% of the absolute temperature; +162 K with its sign), or 120 K (23%; +40 K) if their carbon can become graphite, against 85 K for guessing their median. Many of the published ones are only upper bounds, and one is disputed. On the old cases, which are no test of the changes, it grew the metal in 19 of the 24 that did (RPBE in 4, and rev-vdW-DF2 in 2 if every adsorbate crowds every other), and wrongly in 3 of the 11 that didn't. It was off by 78 K (16%; +58 K) in 18 lowest reported temperatures of growth, against 47 K for guessing, and by 267 K (50%; +255 K) in 8 of decomposition, or 126 K (24%; +37 K) with graphite, against 86 K. Temperatures outside 50 to 650 °C count as those ends, and without graphite 9 of the 15 precursors didn't decompose below 650 °C. Most of the processes that grew the metal burn the ligands of Ru, Rh or Ir, and none confirms the model's growth from a chloride, or of a silicide or an aluminide. The model also missed our pass mark on published processes for Co, Cu, Ni, Pt, W and four nitrides, with no silicide or aluminide among them. They were listed beforehand, but the model was then changed after runs on closely related cycles, and a few weren't calculated. In rev-vdW-DF2 it grew the metal in 13 of 15 that did (7 if every adsorbate crowds every other, and 4 in RPBE), though two of those were only a Cu precursor's own decomposition. The count stayed at 13 until more of nitrogen's steps were added, which made it 14, but that came after these results had been seen, so the gain is no test. It grew the metal in just 2 of 12 more that had been set aside as poorer tests. It grew a conducting nitride in 2 of 10 that did, and only from 450 °C. Of 28 that gave an oxide, another nitride or nothing, it wrongly grew the conductor in 11 (4 with that crowding), and nothing in 14. With O₂ or O₃ as the only co-reactant, all 12 processes of Co, Cu, Ni and W really gave oxides, but it gave the metal in 7. It was off by a mean 122 K (23% of the absolute temperature; +89 K with its sign) in 11 lowest reported temperatures of growth, most of all on the nitrides, against 79 K for guessing their median. In 11 temperatures of decomposition, many only bounds and none on Cu or Ni, it was off by 264 K (51%; +264 K), or 135 K (26%; +84 K) with graphite, against 66 K. Those figures count as 650 °C the 2 that didn't grow below that, and the 7 that didn't decompose (1 with graphite)."], "members": [{"member": "Si2Cl6 and then H2", "note": "At 625 °C in r²SCAN+rVV10 the deposit's ratio of Si to Ir is over an eighth off 1, so some or all of it is another silicide or the metal, though it counts as IrSi. Any metal from the precursor by itself grows at this compound face's rates, though it would soon cover the face, so such growth may be false. Near or below the simulated amounts of P*, DFT's layers rebuild the face or react, so their saturation is unsure, and a real face may go on reacting.", "rev-vdW-DF2": 0.0, "r²SCAN+rVV10": 0.0, "optB88-vdW": 0.0, "RPBE": 0.0}, {"member": "Si2H6", "note": "Any metal from the precursor by itself grows at this compound face's rates, though it would soon cover the face, so such growth may be false. Near or below the simulated amounts of P*, DFT's layers rebuild the face or react, so their saturation is unsure, and a real face may go on reacting.", "rev-vdW-DF2": 0.0, "r²SCAN+rVV10": 0.0, "optB88-vdW": 0.0, "RPBE": 0.0}, {"member": "Si3H8", "note": "Any metal from the precursor by itself grows at this compound face's rates, though it would soon cover the face, so such growth may be false. Near or below the simulated amounts of P*, DFT's layers rebuild the face or react, so their saturation is unsure, and a real face may go on reacting.", "rev-vdW-DF2": 0.0, "r²SCAN+rVV10": 0.0, "optB88-vdW": 0.0, "RPBE": 0.0}, {"member": "SiCl4 and then H2", "note": "At 625 °C in r²SCAN+rVV10 the deposit's ratio of Si to Ir is over an eighth off 1, so some or all of it is another silicide or the metal, though it counts as IrSi. Any metal from the precursor by itself grows at this compound face's rates, though it would soon cover the face, so such growth may be false. Growth counts as self-limited at 625 to 650 °C in rev-vdW-DF2, though it's unlimited at a lower temperature. Only thresholds tell the two apart, so it may still rise in step with the dose. Near or below the simulated amounts of P*, DFT's layers rebuild the face or react, so their saturation is unsure, and a real face may go on reacting.", "rev-vdW-DF2": 0.0, "r²SCAN+rVV10": 0.0, "optB88-vdW": 0.0, "RPBE": 0.0}, {"member": "SiH2Cl2", "note": "Any metal from the precursor by itself grows at this compound face's rates, though it would soon cover the face, so such growth may be false. Near or below the simulated amounts of P*, DFT's layers rebuild the face or react, so their saturation is unsure, and a real face may go on reacting.", "rev-vdW-DF2": 0.0, "r²SCAN+rVV10": 0.0, "optB88-vdW": 0.0, "RPBE": 0.0}, {"member": "SiH2I2", "note": "Any metal from the precursor by itself grows at this compound face's rates, though it would soon cover the face, so such growth may be false. Near or below the simulated amounts of P*, DFT's layers rebuild the face or react, so their saturation is unsure, and a real face may go on reacting.", "rev-vdW-DF2": 0.0, "r²SCAN+rVV10": 0.0, "optB88-vdW": 0.0, "RPBE": 0.0}, {"member": "SiH3CH3", "note": "Any metal from the precursor by itself grows at this compound face's rates, though it would soon cover the face, so such growth may be false. Near or below the simulated amounts of P*, DFT's layers rebuild the face or react, so their saturation is unsure, and a real face may go on reacting.", "rev-vdW-DF2": 0.0, "r²SCAN+rVV10": 0.0, "optB88-vdW": 0.0, "RPBE": 0.0}, {"member": "SiH3Cl", "note": "Any metal from the precursor by itself grows at this compound face's rates, though it would soon cover the face, so such growth may be false. Near or below the simulated amounts of P*, DFT's layers rebuild the face or react, so their saturation is unsure, and a real face may go on reacting.", "rev-vdW-DF2": 0.0, "r²SCAN+rVV10": 0.0, "optB88-vdW": 0.0, "RPBE": 0.0}, {"member": "SiH3N(CH3)2", "note": "Any metal from the precursor by itself grows at this compound face's rates, though it would soon cover the face, so such growth may be false. Near or below the simulated amounts of P*, DFT's layers rebuild the face or react, so their saturation is unsure, and a real face may go on reacting.", "rev-vdW-DF2": 0.0, "r²SCAN+rVV10": 0.0, "optB88-vdW": 0.0, "RPBE": 0.0}, {"member": "SiH4", "note": "Any metal from the precursor by itself grows at this compound face's rates, though it would soon cover the face, so such growth may be false. Near or below the simulated amounts of P*, DFT's layers rebuild the face or react, so their saturation is unsure, and a real face may go on reacting.", "rev-vdW-DF2": 0.0, "r²SCAN+rVV10": 0.0, "optB88-vdW": 0.0, "RPBE": 0.0}, {"member": "SiH4 and then H2", "note": "Any metal from the precursor by itself grows at this compound face's rates, though it would soon cover the face, so such growth may be false. Growth counts as self-limited at 625 to 650 °C in rev-vdW-DF2, though it's unlimited at a lower temperature. Only thresholds tell the two apart, so it may still rise in step with the dose. Near or below the simulated amounts of P*, DFT's layers rebuild the face or react, so their saturation is unsure, and a real face may go on reacting.", "rev-vdW-DF2": 0.0, "r²SCAN+rVV10": 0.0, "optB88-vdW": 0.0, "RPBE": 0.0}, {"member": "SiHCl3 and then H2", "note": "Any metal from the precursor by itself grows at this compound face's rates, though it would soon cover the face, so such growth may be false. Near or below the simulated amounts of P*, DFT's layers rebuild the face or react, so their saturation is unsure, and a real face may go on reacting.", "rev-vdW-DF2": 0.0, "r²SCAN+rVV10": 0.0, "optB88-vdW": 0.0, "RPBE": 0.0}], "agreement": {"margin": 25.0, "all methods but RPBE": {"on_each_member's_sign": {"agree": 0, "disagree": 0, "too_close_to_tell": 12}, "on_each_pair's_order": {"agree": 0, "disagree": 0, "too_close_to_tell": 66}}, "all methods": {"on_each_member's_sign": {"agree": 0, "disagree": 0, "too_close_to_tell": 12}, "on_each_pair's_order": {"agree": 0, "disagree": 0, "too_close_to_tell": 66}}, "r²SCAN+rVV10 against rev-vdW-DF2": {"on_each_member's_sign": {"agree": 0, "disagree": 0, "too_close_to_tell": 12}, "on_each_pair's_order": {"agree": 0, "disagree": 0, "too_close_to_tell": 66}, "mean_difference": 0.0, "mean_absolute_difference_as_percent_of_the_mean_size": null, "mean_absolute_difference_in_changes_between_members_as_percent_of_their_mean_size": null}, "optB88-vdW against rev-vdW-DF2": {"on_each_member's_sign": {"agree": 0, "disagree": 0, "too_close_to_tell": 12}, "on_each_pair's_order": {"agree": 0, "disagree": 0, "too_close_to_tell": 66}, "mean_difference": 0.0, "mean_absolute_difference_as_percent_of_the_mean_size": null, "mean_absolute_difference_in_changes_between_members_as_percent_of_their_mean_size": null}, "RPBE against rev-vdW-DF2": {"on_each_member's_sign": {"agree": 0, "disagree": 0, "too_close_to_tell": 12}, "on_each_pair's_order": {"agree": 0, "disagree": 0, "too_close_to_tell": 66}, "mean_difference": 0.0, "mean_absolute_difference_as_percent_of_the_mean_size": null, "mean_absolute_difference_in_changes_between_members_as_percent_of_their_mean_size": null}}}]}